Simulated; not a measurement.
{"formula": "NaBi(CO3)2", "space_group": "Pmc2_1", "property": "band gap", "method": {"name": "HSE06, without phonons or spin–orbit coupling, but for the values that name the coupling", "program": "dft", "known_error": "In our tests on 56 compounds of Tl, Pb or Bi, HSE06 without spin–orbit coupling missed the measured gap by 0.5 eV on average, and was usually too wide."}, "notes": ["The change that spin–orbit coupling makes to the gap is from HSE06 made self-consistent with it.", "In our tests on 16 gaps under 4 eV, HSE06 with the coupling was 0.2 eV narrower than measured on average, and it can be 1 eV narrower in an ionic crystal.", "Coordinates of k are in the reciprocal axes of the conventional cell."], "structure": {"cell": {"a": 5.161, "b": 6.532, "c": 7.002}, "sites": [["Na", "2a", 0, 0.0479, 0], ["Bi", "2b", 0.5, 0.3537, 0.3304], ["C", "2a", 0, 0.4827, 0.9716], ["C", "2b", 0.5, 0.0743, 0.7145], ["O", "2a", 0, 0.3365, 0.4006], ["O", "2b", 0.5, 0.2537, 0.6349], ["O", "4c", 0.2183, 0.3921, 0.0016], ["O", "4c", 0.288, 0.0165, 0.2545]], "relaxed_in": "r²SCAN", "starting_structure": "a guess, made by putting other elements into another crystal's structure, and relaxing or resizing it with learned potentials"}, "values": {"band_gap_eV": 5.51, "gap_type": "direct", "valence_top_at": "zone-boundary point k = (0, 0.5, 0)", "conduction_bottom_at": "zone-boundary point k = (0, 0.5, 0)", "least_direct_gap_eV": 5.51, "band_gap_with_spin_orbit_eV": 4.48, "gap_type_with_spin_orbit": "indirect", "least_direct_gap_with_spin_orbit_eV": 4.64}, "ground_state": {"method": "r²SCAN", "program": "dft", "energy_above_hull_meV_per_atom": 5, "band_gap_eV": 4.41, "band_gap_with_spin_orbit_eV": 3.45, "magnetic_order": "none"}, "notes_on_the_results": {"notes": ["The remaining notes are on the crystal's structure and ground state.", "The crystal lies 5 meV per atom above another structure of this formula, one from our own calculations in space group P2_1."]}, "run_times": {"this_property": ["HSE06 single point with band energies, 2 runs (20 atoms): 21 s (36 k-points, bands at 7 k-points) and 26 s (16 k-points, bands at 1 k-point) on 16 vCPUs (Intel Xeon).", "HSE06+SOC single point with band energies (20 atoms, 16 k-points, bands at 1 k-point): 3.2 min on 16 vCPUs (Intel Xeon).", "Together these used 64 vCPU-minutes."]}}